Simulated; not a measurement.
{"formula": "Na2Pd3O7", "space_group": "P-1", "property": "effective masses", "method": {"name": "r²SCAN without spin–orbit coupling or phonons, as the bare bands' conductivity masses, averaged over each edge's carriers at 300 K", "program": "The DFT code and BoltzTraP2 26.3.1"}, "notes": ["A carrier's mass is the harmonic mean over directions.", "The distance to the next band is the least at one k-point, among the states within 0.1 eV of the edge.", "A density-of-states mass gives the effective density of states at 300 K, and can lie under the conductivity mass where a band isn't parabolic.", "Values are capped at 50 mₑ. A heavier mass is only rough, and the interpolation's noise can make it far too light.", "Coordinates of k are in the reciprocal axes of the conventional cell.", "The remaining notes are on the crystal's structure and ground state.", "In our tests on compounds of Rh, Ir, Pd, Pt or Au with oxygen or a halogen, the gap in r²SCAN was typically 30 to 50% narrower than HSE06's, which may itself be too wide."], "caution": "Some of these results are doubtful; see the notes after them.", "structure": {"cell": {"a": 6.939, "b": 6.736, "c": 8.001, "alpha": 102.6, "beta": 111.61, "gamma": 107.96}, "sites": [["Na", "2i", 0.1607, 0.1643, 0.4401], ["Na", "2i", 0.2154, 0.3174, 0.028], ["Pd", "2i", 0.1435, 0.6411, 0.4243], ["Pd", "2i", 0.2822, 0.7851, 0.8565], ["Pd", "2i", 0.4276, 0.9268, 0.2829], ["O", "2i", 0.0491, 0.3476, 0.2253], ["O", "2i", 0.1115, 0.8073, 0.2482], ["O", "2i", 0.1872, 0.503, 0.6345], ["O", "2i", 0.2321, 0.9241, 0.6468], ["O", "2i", 0.368, 0.674, 0.0667], ["O", "2i", 0.3782, 0.0641, 0.0796], ["O", "2i", 0.4744, 0.7891, 0.4852]], "relaxed_in": "r²SCAN", "starting_structure": "a guess, made by putting other elements into another crystal's structure, and relaxing or resizing it with learned potentials"}, "values": {"electron_mass_mₑ": 2.8, "electron_masses_by_direction_mₑ": {"at 21° from [10−1]": 2.1, "at 15° from the normal to the ab plane": 2.8, "at 6° from b": 4.4}, "electron_density_of_states_mass_mₑ": 5.7, "effective_density_of_conduction_states_at_300_K_per_cm3": 3.4e+20, "conduction_bottom_at": "near k = (0.19, −0.14, 0.3)", "distance_to_the_next_conduction_band_eV": 0.0, "hole_mass_mₑ": 19, "hole_masses_by_direction_mₑ": {"at 7° from [110]": 8.6, "at 16° from [101]": 32, "at 20° from [1−10]": "over 50"}, "hole_density_of_states_mass_mₑ": 16, "effective_density_of_valence_states_at_300_K_per_cm3": 1.5e+21, "valence_top_at": "near k = (0.26, 0.2, −0.67)", "distance_to_the_next_valence_band_eV": 0.01}, "ground_state": {"method": "r²SCAN", "program": "dft", "energy_above_hull_meV_per_atom": 0, "magnetic_order": "none"}, "notes_on_the_results": {"notes": ["Holes, whose edge lies at a point near k = (0.26, 0.2, −0.67): 8.61 mₑ at 7° from [110], 31.5 at 16° from [101] and 74 at 20° from [1−10], with a harmonic mean of 18.6. Their density-of-states mass, with all bands and valleys, is 15.6 mₑ. At the edge's own wavevector, the next band lies 0.18 eV lower. Among the states within 0.1 eV of the edge, that vertical distance falls to about 0.01 eV.", "The gap of these bands, 1.32 eV, is well under HSE06's with spin–orbit coupling, 2.74, so their edges may be other states than the real ones, or have other shapes."], "on_the_method": {"known_error": "We have no test on bands as narrow as its holes', whose masses depend strongly on the functional, and whose real carriers often hop as small polarons."}}, "run_times": {"this_property": ["r²SCAN single point with band energies, 5 runs (24 atoms, 36 k-points): from 12 s (bands at 256 k-points) to 68 s (bands at 320 k-points) on 16 vCPUs, summing to 2.9 min.", "r²SCAN single point with band energies (24 atoms, 36 k-points, bands at 2 k-points): 20 s on 4 vCPUs (Intel Xeon).", "BoltzTraP2, band interpolation and Boltzmann transport (24 atoms, 9 bands, 599 irreducible k-points): 9 s on 4 vCPUs (Intel Xeon).", "Together these used 48 vCPU-minutes."]}}